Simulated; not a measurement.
{"formula": "W3Ir2N", "space_group": "P4_132", "property": "Bader charges", "method": {"name": "r²SCAN, with Bader's analysis of the density", "program": "our DFT code", "known_error": "In our tests on over 100 crystals, our DFT code's and VASP's mean charges of an element differed by 0.01 e in the median, and by about 0.3 e at most, in perchlorates, where our DFT code's match a calculation with all the electrons."}, "notes": ["A Bader charge is not an oxidation state: in a salt it's usually smaller, and in an alloy it also counts how the atoms share the space.", "Our own script averages the atoms' charges, and gives any maximum of the density on a bond between two like atoms of a non-metal or metalloid to those atoms.", "Electrons between the atoms, as in an electride, count as an atom's unless the density has a maximum there.", "The values leave out spin–orbit coupling."], "structure": {"cell": {"a": 6.829}, "sites": [["W", "12d", 0.125, 0.1994, 0.4494], ["Ir", "8c", 0.056, 0.056, 0.056], ["N", "4a", 0.375, 0.375, 0.375]], "relaxed_in": "r²SCAN", "starting_structure": "a guess, made by putting other elements into a known structure and scaling its cell"}, "values": {"mean_charges_e": {"W": 1.11, "Ir": -0.88, "N": -1.59}, "mean_basin_volumes_Å3": {"W": 12.7, "Ir": 16.5, "N": 8.5}}, "ground_state": {"method": "r²SCAN", "program": "our DFT code", "energy_above_hull_meV_per_atom": 119, "magnetic_order": "none"}, "run_times": {"this_property": ["Our DFT code, r²SCAN single point with Bader charges (24 atoms, 250 k-points): 3.7 min on 4 vCPUs (Intel Xeon)."]}}